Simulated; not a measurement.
{"formula": "Zr2At3Cl3", "space_group": "Amm2", "property": "band gap", "method": {"name": "HSE06, without phonons or spin–orbit coupling, but for the values that name the coupling", "program": "dft", "known_error": "In our tests on 27 semiconductors to which it gave under 1 eV, HSE06 missed the measured gap by 0.2 eV on average."}, "notes": ["The change that spin–orbit coupling makes to the gap is from HSE06 made self-consistent with it.", "Coordinates of k are in the reciprocal axes of the conventional cell.", "The remaining notes are on the crystal's structure and ground state.", "Nearly all the compounds of At from which the hull is built are copies of like elements' compounds, so a missing competing phase is likelier than usual.", "Spin–orbit coupling, left out unless a result names it, is strong in At. In our r²SCAN tests it raised four astatides' formation energies by 0.2 eV per At atom, lowered KAtF₄'s by as much, and narrowed the astatides' gaps by up to 0.9 eV."], "values": {"band_gap_eV": 0.72, "gap_type": "indirect", "valence_top_at": "zone-boundary point k = (0.5, 1, 0)", "conduction_bottom_at": "zone-boundary point k = (0.5, 0, 0)", "least_direct_gap_eV": 0.79, "least_direct_gap_at": "zone-boundary point k = (0.5, 1, 0)", "band_gap_with_spin_orbit_eV": 0.7, "least_direct_gap_with_spin_orbit_eV": 0.76}, "structure": {"cell": {"a": 6.298, "b": 12.189, "c": 7.346}, "sites": [["Zr", "4c", 0.2374, 0, 0], ["At", "2a", 0, 0, 0.3483], ["At", "4e", 0.5, 0.1845, 0.1484], ["Cl", "2b", 0.5, 0, 0.7264], ["Cl", "4d", 0, 0.1399, 0.8395]], "relaxed_in": "r²SCAN+rVV10", "starting_structure": "a guess, made by putting other elements into another crystal's structure, with its cell estimated from like compounds, by learned potentials and a fit to DFT's volumes"}, "ground_state": {"method": "r²SCAN+rVV10", "program": "dft", "energy_above_hull_meV_per_atom": 29, "band_gap_eV": 0.23, "band_gap_with_spin_orbit_eV": 0.21, "magnetic_order": "none"}, "notes_on_the_results": {"notes": ["The coupling changes the ground state's gap by at most a third, and on average narrows its direct gaps by under a third of the least one, so the bands are taken not to be inverted by it."]}, "run_times": {"this_property": ["HSE06 single point with band energies, 8 runs (8 atoms): from 15 s (3×3×3 k-mesh, bands at 6 k-points) to 71 s (36 k-points, bands at 5 k-points) on 16 vCPUs, summing to 6.0 min.", "HSE06+SOC single point with band energies, 5 runs (8 atoms, 36 k-points): from 5.1 min (bands at 3 k-points) to 10 min (bands at 8 k-points) on 32 vCPUs, summing to 38 min.", "Together these used 22 vCPU-hours."]}}